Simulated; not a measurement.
{"series": "Adsorption of Cl2 on layered materials", "what_changes": "the material", "about": "These values are gathered from the members' own records, and the series may have further members that aren't given here. A pair of members is compared in the methods that have both. The methods disagree on it if two put it in opposite orders, each by more than any stated margin, and it's otherwise too close to tell if one is within that margin. Signs are counted likewise. A percentage is null where the mean size is within the margin. Agreement between methods doesn't show that they're right.", "quantities": [{"quantity": "adsorption energy, in eV", "methods_and_checks": ["Plane-wave PAW DFT, with one adsorbate in a periodic slab's cell. A learned potential proposed the poses, r²SCAN+rVV10 relaxed the best, and the other functionals took its lowest structure, which they relaxed again on metals and left as it was elsewhere, so another form may be lower in them. Each value is for the lowest structure found in which the adsorbate stays whole, counted from the clean slab and the free adsorbate, and is negative for binding. A member that reacted in every start, or in effect in its lowest structure, is missing. Reactions weren't searched for and no barrier was calculated, so a member with no remark on a lower product may be only metastable too. Members can also differ in their cell, as each one's coverage shows, and unlike surfaces in their slab's thickness and in how fully they're ended."], "members": [{"member": "a free sheet of graphene", "note": "0.8 per nm²; no bond to the surface; its class is unchecked against measurements", "r²SCAN+rVV10": -0.22, "rev-vdW-DF2": -0.21, "RPBE-D3": -0.2}, {"member": "a free monolayer of h-BN", "note": "0.7 per nm²; no bond to the surface; its class is unchecked against measurements", "r²SCAN+rVV10": -0.26, "rev-vdW-DF2": -0.25, "RPBE-D3": -0.22, "HSE06-D3": -0.21, "ωB97M-V": -0.19}, {"member": "a free monolayer of MoS₂", "note": "0.7 per nm²; no bond to the surface; its class is unchecked against measurements", "r²SCAN+rVV10": -0.26, "rev-vdW-DF2": -0.27, "RPBE-D3": -0.24, "HSE06-D3": -0.3, "ωB97M-V": -0.15}, {"member": "a free monolayer of WS₂", "note": "0.7 per nm²; no bond to the surface; its class is unchecked against measurements", "r²SCAN+rVV10": -0.25, "rev-vdW-DF2": -0.27, "RPBE-D3": -0.24, "HSE06-D3": -0.31, "ωB97M-V": -0.16}, {"member": "a free monolayer of WSe₂", "note": "0.7 per nm²; Cl partly bonded to the surface's Se at 2.83 Å; its class is unchecked against measurements", "r²SCAN+rVV10": -0.29, "rev-vdW-DF2": -0.31, "RPBE-D3": -0.29, "HSE06-D3": -0.34, "ωB97M-V": -0.14}], "agreement": {"margin": 0.05, "all methods": {"on_each_member's_sign": {"agree": 5, "disagree": 0}, "on_each_pair's_order": {"agree": 1, "disagree": 0, "too_close_to_tell": 9}}, "rev-vdW-DF2 against r²SCAN+rVV10": {"on_each_member's_sign": {"agree": 5, "disagree": 0}, "on_each_pair's_order": {"agree": 1, "disagree": 0, "too_close_to_tell": 9}, "mean_difference": -0.006, "mean_absolute_difference_as_percent_of_the_mean_size": 5.5, "mean_absolute_difference_in_changes_between_members_as_percent_of_their_mean_size": null}, "RPBE-D3 against r²SCAN+rVV10": {"on_each_member's_sign": {"agree": 5, "disagree": 0}, "on_each_pair's_order": {"agree": 1, "disagree": 0, "too_close_to_tell": 9}, "mean_difference": 0.018, "mean_absolute_difference_as_percent_of_the_mean_size": 7.0, "mean_absolute_difference_in_changes_between_members_as_percent_of_their_mean_size": null}, "HSE06-D3 against r²SCAN+rVV10": {"on_each_member's_sign": {"agree": 4, "disagree": 0}, "on_each_pair's_order": {"agree": 0, "disagree": 0, "too_close_to_tell": 6}, "mean_difference": -0.025, "mean_absolute_difference_as_percent_of_the_mean_size": 18.9, "mean_absolute_difference_in_changes_between_members_as_percent_of_their_mean_size": null}, "ωB97M-V against r²SCAN+rVV10": {"on_each_member's_sign": {"agree": 4, "disagree": 0}, "on_each_pair's_order": {"agree": 0, "disagree": 0, "too_close_to_tell": 6}, "mean_difference": 0.105, "mean_absolute_difference_as_percent_of_the_mean_size": 39.6, "mean_absolute_difference_in_changes_between_members_as_percent_of_their_mean_size": null}}}]}